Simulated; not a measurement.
{"series": "Adsorption of CH2F2 on α-Al₂O₃(0001)", "what_changes": "how the surface is ended", "about": "These values are gathered from the members' own records, and the series may have further members that aren't given here. A pair of members is compared in the methods that have both. The methods disagree on it if two put it in opposite orders, each by more than any stated margin, and it's otherwise too close to tell if one is within that margin. Signs are counted likewise. A percentage is null where the mean size is within the margin. Agreement between methods doesn't show that they're right.", "quantities": [{"quantity": "adsorption energy, in eV", "methods_and_checks": ["Plane-wave PAW DFT, with one adsorbate in a periodic slab's cell. A learned potential proposed the poses, r²SCAN+rVV10 relaxed the best, and the other functionals took its lowest structure, which they relaxed again on metals and left as it was elsewhere, so another form may be lower in them. Each value is for the lowest structure found in which the adsorbate stays whole, counted from the clean slab and the free adsorbate, and is negative for binding. A member that reacted in every start, or in effect in its lowest structure, is missing. Reactions weren't searched for and no barrier was calculated, so a member with no remark on a lower product may be only metastable too. Members can also differ in their cell, as each one's coverage shows, and unlike surfaces in their slab's thickness and in how fully they're ended."], "members": [{"member": "bare α-Al₂O₃(0001)", "note": "0.7 per nm²; F bonded to the surface's Al at 1.91 Å; its class is unchecked against measurements", "r²SCAN+rVV10": -0.95, "rev-vdW-DF2": -0.79, "RPBE-D3": -0.73, "HSE06-D3": -0.87, "ωB97M-V": -0.93}, {"member": "fluorinated α-Al₂O₃(0001), with 15.3 bridging F per nm²", "note": "0.7 per nm²; no bond to the surface; its class is unchecked against measurements", "r²SCAN+rVV10": -0.21, "rev-vdW-DF2": -0.15, "RPBE-D3": -0.14, "HSE06-D3": -0.17, "ωB97M-V": -0.2}, {"member": "hydroxylated α-Al₂O₃(0001), with 15.3 bridging OH per nm²", "note": "0.7 per nm²; no bond to the surface; its class is unchecked against measurements", "r²SCAN+rVV10": -0.38, "rev-vdW-DF2": -0.31, "RPBE-D3": -0.34, "HSE06-D3": -0.33, "ωB97M-V": -0.37}], "agreement": {"margin": 0.05, "all methods": {"on_each_member's_sign": {"agree": 3, "disagree": 0}, "on_each_pair's_order": {"agree": 3, "disagree": 0}}, "rev-vdW-DF2 against r²SCAN+rVV10": {"on_each_member's_sign": {"agree": 3, "disagree": 0}, "on_each_pair's_order": {"agree": 3, "disagree": 0}, "mean_difference": 0.0967, "mean_absolute_difference_as_percent_of_the_mean_size": 18.8, "mean_absolute_difference_in_changes_between_members_as_percent_of_their_mean_size": 13.5}, "RPBE-D3 against r²SCAN+rVV10": {"on_each_member's_sign": {"agree": 3, "disagree": 0}, "on_each_pair's_order": {"agree": 3, "disagree": 0}, "mean_difference": 0.11, "mean_absolute_difference_as_percent_of_the_mean_size": 21.4, "mean_absolute_difference_in_changes_between_members_as_percent_of_their_mean_size": 24.3}, "HSE06-D3 against r²SCAN+rVV10": {"on_each_member's_sign": {"agree": 3, "disagree": 0}, "on_each_pair's_order": {"agree": 3, "disagree": 0}, "mean_difference": 0.0567, "mean_absolute_difference_as_percent_of_the_mean_size": 11.0, "mean_absolute_difference_in_changes_between_members_as_percent_of_their_mean_size": 5.4}, "ωB97M-V against r²SCAN+rVV10": {"on_each_member's_sign": {"agree": 3, "disagree": 0}, "on_each_pair's_order": {"agree": 3, "disagree": 0}, "mean_difference": 0.0133, "mean_absolute_difference_as_percent_of_the_mean_size": 2.6, "mean_absolute_difference_in_changes_between_members_as_percent_of_their_mean_size": 1.4}}}]}